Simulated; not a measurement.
{"series": "Thermal ALD on Al₃Sc(111) from ScCp3", "what_changes": "the co-reactant", "about": "These values are gathered from the members' own records, and the series may have further members that aren't given here. A pair of members is compared in the methods that have both. The methods disagree on it if two put it in opposite orders, each by more than any stated margin, and it's otherwise too close to tell if one is within that margin. Signs are counted likewise. A percentage is null where the mean size is within the margin. Agreement between methods doesn't show that they're right.", "quantities": [{"quantity": "the width of the film's window of self-limited growth up to 400 °C, in K (25 for each temperature in it)", "methods_and_checks": ["Our own mean-field simulations of thermal ALD on one face of the film, every 25 °C from 50 to 650 °C, with rate constants from plane-wave DFT: rev-vdW-DF2's structures and vibrations, and each functional's single points. Doses are 10 Pa of the precursor for 2 s and 100 Pa of each co-reactant for 10 s. optB88-vdW is close kin to rev-vdW-DF2, and RPBE has no dispersion, which can give a molecule a false barrier to landing. The model has only the film's own surface and buries free carbon only where a quantity says so, so it can miss the decomposition that ends a real window. It assumes that by-products never return, so that an uphill cycle can run, that a dose of Si or B limits itself, and that just one layer of a compound film can react in a cycle, and mixes freely. It also assumes that H and a co-reactant's own species don't crowd the precursor's, though in DFT's layers they do. Many windows rest on that, so a note gives rev-vdW-DF2's value with shared crowding where it differs. Each cycle has its own list of steps, whose choice can change a carbon-bearing precursor's growth hundreds of times, and decide whether there is any. A full layer can jam, since a step's products need their whole size in it, which can give a false lack of growth. Growth can be very sensitive to those sizes: making one residue 7% smaller cut one cycle's a hundredfold, and giving fragments that differ only in H their own sizes, in place of one, moved some onsets by over 200 K, in several functionals alike. Growth counts as the film's where it's near its composition, the precursor doesn't go on depositing with its residues, and no one foreign solid stays favoured, with over one atom a nm² of its foreign elements on the face, through all the doses (in unlimited growth, the precursor's) of the last cycle, or of most of the last ones where they swing. One usually is after some dose, so a real film may be impure. Growth doesn't count as self-limited where a longer dose of the precursor, or of a co-reactant with Al or Zn, was found to raise the deposit steeply, to several layers. All four functionals put every checked deposition from a halide, a carbonyl or RuO4 too far uphill, by about half of its enthalpy's mean size, so a lack of growth, or etching, may be false even where they agree. This model missed our pass mark against published processes (70% of each outcome right, and temperatures within 50 K, better than guessing their median and 75% in order). So did an earlier version, whose cases guided its changes. It ran at its own doses, on flat faces, and is fitted to no case, but wasn't built blind to any. Growth counted, self-limited or not, at any temperature that the paper tried, unless one foreign solid stayed favoured. The figures are rev-vdW-DF2's. Its new cases are too few for a pass. Of 6 processes that grew the metal, it grew it in 3, but all of those are just old cases with one more dose. In 6 that grew an oxide or a nitride, it grew no metal, but nothing else either. For 7 precursors, its temperatures of decomposition were a mean 219 K from the published ones (42% of the absolute temperature; +162 K with its sign), or 120 K (23%; +40 K) if their carbon can become graphite, against 85 K for guessing their median. Many of the published ones are only upper bounds, and one is disputed. On the old cases, which are no test of the changes, it grew the metal in 19 of the 24 that did (RPBE in 4, and rev-vdW-DF2 in 2 if every adsorbate crowds every other), and wrongly in 3 of the 11 that didn't. It was off by 78 K (16%; +58 K) in 18 lowest reported temperatures of growth, against 47 K for guessing, and by 267 K (50%; +255 K) in 8 of decomposition, or 126 K (24%; +37 K) with graphite, against 86 K. Temperatures outside 50 to 650 °C count as those ends, and without graphite 9 of the 15 precursors didn't decompose below 650 °C. Most of the processes that grew the metal burn the ligands of Ru, Rh or Ir, and none confirms the model's growth from a chloride, or of a silicide or an aluminide. The model also missed our pass mark on published processes for Co, Cu, Ni, Pt, W and four nitrides, with no silicide or aluminide among them. They were listed beforehand, but the model was then changed after runs on closely related cycles, and a few weren't calculated. In rev-vdW-DF2 it grew the metal in 13 of 15 that did (7 if every adsorbate crowds every other, and 4 in RPBE), though two of those were only a Cu precursor's own decomposition. The count stayed at 13 until more of nitrogen's steps were added, which made it 14, but that came after these results had been seen, so the gain is no test. It grew the metal in just 2 of 12 more that had been set aside as poorer tests. It grew a conducting nitride in 2 of 10 that did, and only from 450 °C. Of 28 that gave an oxide, another nitride or nothing, it wrongly grew the conductor in 11 (4 with that crowding), and nothing in 14. With O₂ or O₃ as the only co-reactant, all 12 processes of Co, Cu, Ni and W really gave oxides, but it gave the metal in 7. It was off by a mean 122 K (23% of the absolute temperature; +89 K with its sign) in 11 lowest reported temperatures of growth, most of all on the nitrides, against 79 K for guessing their median. In 11 temperatures of decomposition, many only bounds and none on Cu or Ni, it was off by 264 K (51%; +264 K), or 135 K (26%; +84 K) with graphite, against 66 K. Those figures count as 650 °C the 2 that didn't grow below that, and the 7 that didn't decompose (1 with graphite)."], "members": [{"member": "Al(C2H5)3", "note": "As the precursor lands, a ligand already lets go of much of its hold on the metal, so its binding includes that, and its first barriers aren't those of the whole molecule. Whether a search finds such a form is partly chance, and can make similar precursors' binding differ by over 2 eV. The precursor's carbon has no sink in the model's main runs, so any that stays shuts the face, and limits the growth by assumption. A lack of deposition by the precursor alone, or a window's upper end, is therefore no sign that it's stable. In the other limit, if its carbon can also become graphite with no barrier, which may be too easy, the precursor alone first goes on depositing at 350 °C in rev-vdW-DF2. Only bare C atoms and chains become graphite, so any other fragments can jam the face, and delay that by over 100 K.", "rev-vdW-DF2": 0.0, "r²SCAN+rVV10": 0.0, "optB88-vdW": 0.0, "RPBE": 0.0}, {"member": "Al(CH3)2Cl and then H2", "note": "As the precursor lands, a ligand already lets go of much of its hold on the metal, so its binding includes that, and its first barriers aren't those of the whole molecule. Whether a search finds such a form is partly chance, and can make similar precursors' binding differ by over 2 eV. The precursor's carbon has no sink in the model's main runs, so any that stays shuts the face, and limits the growth by assumption. A lack of deposition by the precursor alone, or a window's upper end, is therefore no sign that it's stable. In the other limit, if its carbon can also become graphite with no barrier, which may be too easy, the precursor alone first goes on depositing at 350 °C in rev-vdW-DF2. Only bare C atoms and chains become graphite, so any other fragments can jam the face, and delay that by over 100 K. Up to 400 °C the film is etched as ScCl3 in only some functionals (200 to 400 °C in RPBE), so that may be their error. At 200 °C that gas's vapour pressure is about 1e-9 Pa in rev-vdW-DF2, 1e-12 Pa in r²SCAN+rVV10, 1e-11 Pa in optB88-vdW and 1e4 Pa in RPBE. Near or below the simulated amounts of C*, DFT's layers rebuild the face or react, so their saturation is unsure, and a real face may go on reacting.", "rev-vdW-DF2": 0.0, "r²SCAN+rVV10": 0.0, "optB88-vdW": 0.0, "RPBE": 0.0}, {"member": "Al(CH3)3", "note": "As the precursor lands, a ligand already lets go of much of its hold on the metal, so its binding includes that, and its first barriers aren't those of the whole molecule. Whether a search finds such a form is partly chance, and can make similar precursors' binding differ by over 2 eV. The precursor's carbon has no sink in the model's main runs, so any that stays shuts the face, and limits the growth by assumption. A lack of deposition by the precursor alone, or a window's upper end, is therefore no sign that it's stable. In the other limit, if its carbon can also become graphite with no barrier, which may be too easy, the precursor alone first goes on depositing at 350 °C in rev-vdW-DF2. Only bare C atoms and chains become graphite, so any other fragments can jam the face, and delay that by over 100 K.", "rev-vdW-DF2": 0.0, "r²SCAN+rVV10": 0.0, "optB88-vdW": 0.0, "RPBE": 0.0}, {"member": "Al(CH3)3 and then H2", "note": "As the precursor lands, a ligand already lets go of much of its hold on the metal, so its binding includes that, and its first barriers aren't those of the whole molecule. Whether a search finds such a form is partly chance, and can make similar precursors' binding differ by over 2 eV. The precursor's carbon has no sink in the model's main runs, so any that stays shuts the face, and limits the growth by assumption. A lack of deposition by the precursor alone, or a window's upper end, is therefore no sign that it's stable. In the other limit, if its carbon can also become graphite with no barrier, which may be too easy, the precursor alone first goes on depositing at 350 °C in rev-vdW-DF2. Only bare C atoms and chains become graphite, so any other fragments can jam the face, and delay that by over 100 K. Near or below the simulated amounts of C*, DFT's layers rebuild the face or react, so their saturation is unsure, and a real face may go on reacting.", "rev-vdW-DF2": 0.0, "r²SCAN+rVV10": 0.0, "optB88-vdW": 0.0, "RPBE": 0.0}, {"member": "Al(CH3CH(CH2)CH3)3", "note": "As the precursor lands, a ligand already lets go of much of its hold on the metal, so its binding includes that, and its first barriers aren't those of the whole molecule. Whether a search finds such a form is partly chance, and can make similar precursors' binding differ by over 2 eV. The precursor's carbon has no sink in the model's main runs, so any that stays shuts the face, and limits the growth by assumption. A lack of deposition by the precursor alone, or a window's upper end, is therefore no sign that it's stable. In the other limit, if its carbon can also become graphite with no barrier, which may be too easy, the precursor alone first goes on depositing at 350 °C in rev-vdW-DF2. Only bare C atoms and chains become graphite, so any other fragments can jam the face, and delay that by over 100 K.", "rev-vdW-DF2": 0.0, "r²SCAN+rVV10": 0.0, "optB88-vdW": 0.0, "RPBE": 0.0}, {"member": "Al(N(CH3)2)3 and then H2", "note": "As the precursor lands, a ligand already lets go of much of its hold on the metal, so its binding includes that, and its first barriers aren't those of the whole molecule. Whether a search finds such a form is partly chance, and can make similar precursors' binding differ by over 2 eV. The precursor's carbon has no sink in the model's main runs, so any that stays shuts the face, and limits the growth by assumption. A lack of deposition by the precursor alone, or a window's upper end, is therefore no sign that it's stable. In the other limit, if its carbon can also become graphite with no barrier, which may be too easy, the precursor alone first goes on depositing at 350 °C in rev-vdW-DF2. Only bare C atoms and chains become graphite, so any other fragments can jam the face, and delay that by over 100 K. At 350 to 375 °C in rev-vdW-DF2 the cycles don't settle, but swing, and their mean is given. Such swings need the model's uniform layer, and may not be real. Near or below the simulated amounts of N*, DFT's layers rebuild the face or react, so their saturation is unsure, and a real face may go on reacting.", "rev-vdW-DF2": 0.0, "r²SCAN+rVV10": 0.0, "optB88-vdW": 0.0, "RPBE": 0.0}, {"member": "AlCl3 and then H2", "note": "As the precursor lands, a ligand already lets go of much of its hold on the metal, so its binding includes that, and its first barriers aren't those of the whole molecule. Whether a search finds such a form is partly chance, and can make similar precursors' binding differ by over 2 eV. The precursor's carbon has no sink in the model's main runs, so any that stays shuts the face, and limits the growth by assumption. A lack of deposition by the precursor alone, or a window's upper end, is therefore no sign that it's stable. In the other limit, if its carbon can also become graphite with no barrier, which may be too easy, the precursor alone first goes on depositing at 350 °C in rev-vdW-DF2. Only bare C atoms and chains become graphite, so any other fragments can jam the face, and delay that by over 100 K. ScCl3 leaves as fast as its vapour pressure in the model allows at 275 to 325 °C in rev-vdW-DF2; 325 to 375 °C in optB88-vdW. That rate is an upper bound, and the pressure can be several powers of ten off, so any etching, onset or end of growth there is unsure. In rev-vdW-DF2 at 325 to 400 °C a dose converts or removes nearly all of the main solid in the one layer within reach, so with a deeper reach it might go on. Near or below the simulated amounts of Cl*, DFT's layers rebuild the face or react, so their saturation is unsure, and a real face may go on reacting.", "rev-vdW-DF2": 0.0, "r²SCAN+rVV10": 0.0, "optB88-vdW": 0.0, "RPBE": 0.0}, {"member": "AlH(CH3)2", "note": "As the precursor lands, a ligand already lets go of much of its hold on the metal, so its binding includes that, and its first barriers aren't those of the whole molecule. Whether a search finds such a form is partly chance, and can make similar precursors' binding differ by over 2 eV. The precursor's carbon has no sink in the model's main runs, so any that stays shuts the face, and limits the growth by assumption. A lack of deposition by the precursor alone, or a window's upper end, is therefore no sign that it's stable. In the other limit, if its carbon can also become graphite with no barrier, which may be too easy, the precursor alone first goes on depositing at 350 °C in rev-vdW-DF2. Only bare C atoms and chains become graphite, so any other fragments can jam the face, and delay that by over 100 K.", "rev-vdW-DF2": 0.0, "r²SCAN+rVV10": 0.0, "optB88-vdW": 0.0, "RPBE": 0.0}, {"member": "AlH3(N(CH3)3)", "note": "As the precursor lands, a ligand already lets go of much of its hold on the metal, so its binding includes that, and its first barriers aren't those of the whole molecule. Whether a search finds such a form is partly chance, and can make similar precursors' binding differ by over 2 eV. The precursor's carbon has no sink in the model's main runs, so any that stays shuts the face, and limits the growth by assumption. A lack of deposition by the precursor alone, or a window's upper end, is therefore no sign that it's stable. In the other limit, if its carbon can also become graphite with no barrier, which may be too easy, the precursor alone first goes on depositing at 350 °C in rev-vdW-DF2. Only bare C atoms and chains become graphite, so any other fragments can jam the face, and delay that by over 100 K. Near or below the simulated amounts of C* and N*, DFT's layers rebuild the face or react, so their saturation is unsure, and a real face may go on reacting.", "rev-vdW-DF2": 0.0, "r²SCAN+rVV10": 0.0, "optB88-vdW": 0.0, "RPBE": 0.0}, {"member": "AlI3 and then H2", "note": "As the precursor lands, a ligand already lets go of much of its hold on the metal, so its binding includes that, and its first barriers aren't those of the whole molecule. Whether a search finds such a form is partly chance, and can make similar precursors' binding differ by over 2 eV. The precursor's carbon has no sink in the model's main runs, so any that stays shuts the face, and limits the growth by assumption. A lack of deposition by the precursor alone, or a window's upper end, is therefore no sign that it's stable. In the other limit, if its carbon can also become graphite with no barrier, which may be too easy, the precursor alone first goes on depositing at 350 °C in rev-vdW-DF2. Only bare C atoms and chains become graphite, so any other fragments can jam the face, and delay that by over 100 K. ScI3 leaves as fast as its vapour pressure in the model allows at 250 to 300 °C in rev-vdW-DF2; 300 to 375 °C in optB88-vdW. That rate is an upper bound, and the pressure can be several powers of ten off, so any etching, onset or end of growth there is unsure. In rev-vdW-DF2 at 325 to 400 °C a dose converts or removes nearly all of the main solid in the one layer within reach, so with a deeper reach it might go on.", "rev-vdW-DF2": 0.0, "r²SCAN+rVV10": 0.0, "optB88-vdW": 0.0, "RPBE": 0.0}], "agreement": {"margin": 25.0, "all methods but RPBE": {"on_each_member's_sign": {"agree": 0, "disagree": 0, "too_close_to_tell": 10}, "on_each_pair's_order": {"agree": 0, "disagree": 0, "too_close_to_tell": 45}}, "all methods": {"on_each_member's_sign": {"agree": 0, "disagree": 0, "too_close_to_tell": 10}, "on_each_pair's_order": {"agree": 0, "disagree": 0, "too_close_to_tell": 45}}, "r²SCAN+rVV10 against rev-vdW-DF2": {"on_each_member's_sign": {"agree": 0, "disagree": 0, "too_close_to_tell": 10}, "on_each_pair's_order": {"agree": 0, "disagree": 0, "too_close_to_tell": 45}, "mean_difference": 0.0, "mean_absolute_difference_as_percent_of_the_mean_size": null, "mean_absolute_difference_in_changes_between_members_as_percent_of_their_mean_size": null}, "optB88-vdW against rev-vdW-DF2": {"on_each_member's_sign": {"agree": 0, "disagree": 0, "too_close_to_tell": 10}, "on_each_pair's_order": {"agree": 0, "disagree": 0, "too_close_to_tell": 45}, "mean_difference": 0.0, "mean_absolute_difference_as_percent_of_the_mean_size": null, "mean_absolute_difference_in_changes_between_members_as_percent_of_their_mean_size": null}, "RPBE against rev-vdW-DF2": {"on_each_member's_sign": {"agree": 0, "disagree": 0, "too_close_to_tell": 10}, "on_each_pair's_order": {"agree": 0, "disagree": 0, "too_close_to_tell": 45}, "mean_difference": 0.0, "mean_absolute_difference_as_percent_of_the_mean_size": null, "mean_absolute_difference_in_changes_between_members_as_percent_of_their_mean_size": null}}}]}